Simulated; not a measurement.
{"title": "Mg (adatom) + Ga (top layer) → Mg (top layer) + Ga (adatom), on GaN(11-20)", "sort": "incorporation of an adatom", "process": "epitaxy on GaN from the vapour, or its doping, pretreatment or contamination", "equation": "Mg (adatom) + Ga (top layer) → Mg (top layer) + Ga (adatom)", "surface": "GaN(11-20): the unreconstructed a-plane. It is clean.", "series": [{"series": "incorporation of an adatom, as the face changes (dopant: Mg; its sublattice: cation sites; crystal: GaN; cover: none)", "what_changes": "the face", "here": "(11-20)"}, {"series": "incorporation of an adatom, as the dopant changes (its sublattice: cation sites; crystal: GaN; face: (11-20); cover: none)", "what_changes": "the dopant", "here": "Mg"}, {"series": "incorporation of an adatom, as the crystal changes (dopant: Mg; its sublattice: cation sites; face: (11-20); cover: none)", "what_changes": "the crystal", "here": "GaN"}], "method": {"slab": "The slab has 5 atomic layers, and was built at the bulk's r²SCAN+rVV10 lattice constants. Its lowest layer is held, as is the underside's ending of H. The top's reconstruction and cover were chosen, and weren't tested against others. For this record DFT relaxed all but the 32 held atoms of the slab's 97 (Ga₄₀MgN₄₀H₁₆), in a periodic cell of 11.01 by 10.35 Å at 90° (1.14 nm²) that is 22.5 Å high.", "dft": "Plane-wave PAW DFT in our DFT code, with a cutoff of 510 eV (around which the plane waves fade out), a 2×2 mesh of k-points shifted from Γ by 0.5 and 0.5 of a step, Gaussian smearing of 0.02 eV and a dipole correction. Structures were converged on r²SCAN+rVV10's own forces, to 0.03 eV/Å unless a doubt says otherwise, by our optimiser, in which a learned potential only chooses the next point. Each energy is then a single point with a search for lower electronic states, magnetic ones included. The values in HSE06-D3(BJ), rev-vdW-DF2, RPBE and ωB97M-V are such single points on r²SCAN+rVV10's structures, and not those methods' own minima or saddles. RPBE has no dispersion term, so can put a state that dispersion binds, as it does a large adsorbed molecule, far too high.", "search": "Where a state's sites or forms were searched, that was done with the potential PET-MAD (PET-MAD-S 1.6, learned from r²SCAN without spin), with D3(BJ) added. DFT relaxed the lowest few, and its lowest is given, passing over any that were seen to have split or swapped atoms. A lower form may exist."}, "known_errors": ["This sort of energy hasn't been checked against measurements.", "On our structures, mostly of non-metals, VASP's single points repeated 133 of r²SCAN+rVV10's barriers to 0.008 eV on average (1% of their mean size), and 159 reaction energies to 0.012 eV (1%). A finer k-mesh moved such values by under 0.01 eV on average (under 1%), and by 0.17 eV at most.", "Energies are electronic ones, extrapolated to no smearing, with no zero-point, thermal or entropy terms and no spin–orbit coupling. They hold for this slab and coverage, and the slab's size wasn't varied for this case."], "values": [{"quantity": "incorporation energy", "definition": "The change in energy as an adatom of Mg and one Ga atom of the top layer swap roles, which is negative where that is favoured. Each adatom is in the lowest place that was found near the site, other than those in which it enters the lattice, which can be lower. No path between the two was calculated.", "eV": {"r²SCAN+rVV10": -0.78, "HSE06-D3(BJ)": -0.74, "rev-vdW-DF2": -0.8, "RPBE": -0.87, "ωB97M-V": -0.83}, "agreement": "The slab's 4 methods with dispersion agree on the sign, and span 0.09 eV, or 12% of r²SCAN+rVV10's value. RPBE, without dispersion, has the same sign as r²SCAN+rVV10."}], "states": {"about": "All of these are r²SCAN+rVV10's, unless a key names another method. An atom's number is its place in the cell, and a bonded neighbour is any atom within about 1.3 times the sum of the covalent radii, which at a saddle can be a mere contact. A slab's gap and edges are those of the whole thin slab at its k-points, surface states and underside included, so they aren't the material's own. Those points omit Γ, so they can overstate even the slab's gap, and serve only to compare states. The dipole is the whole cell's, and is positive where its positive end is on top.", "each": [{"state": "Mg as an adatom", "formula": "Ga₄₀MgN₄₀H₁₆", "forms_relaxed_by_dft": 3, "bonded_neighbours_Å": {"Mg97": "N12 2.05, Ga14 2.61, Ga30 3.14, Ga10 3.16", "Ga10": "N7 1.83, N12 1.88, N24 1.89, Mg97 3.16"}, "bader_charges_e": {"Mg97": 1.1, "Ga10": 1.53}, "gap_eV": {"r²SCAN+rVV10": 1.66, "HSE06-D3(BJ)": 2.2}, "band_edges_from_the_vacuum_eV": {"r²SCAN+rVV10": {"highest_filled": -4.55, "lowest_empty": -2.89}, "HSE06-D3(BJ)": {"highest_filled": -4.73, "lowest_empty": -2.54}}, "dipole_e_Å": 0.33, "positions_Å": "N7 4.55 4.54 13.65; Ga10 6.22 5.26 13.39; N12 6.45 7.10 13.71; Ga14 10.14 7.86 13.81; N24 7.34 4.55 12.05; Ga30 7.39 7.78 12.05; Mg97 7.94 7.28 15.10"}, {"state": "Mg in the top layer, and the Ga atom that it displaced as an adatom nearby", "formula": "Ga₄₀MgN₄₀H₁₆", "forms_relaxed_by_dft": 6, "bonded_neighbours_Å": {"Ga97": "N7 1.90, Ga9 2.69, Ga25 3.00, Ga5 3.11", "Mg10": "N12 1.96, N24 2.03, N7 2.09"}, "bader_charges_e": {"Ga97": 0.64, "Mg10": 1.7}, "gap_eV": {"r²SCAN+rVV10": 2.04, "HSE06-D3(BJ)": 2.83}, "band_edges_from_the_vacuum_eV": {"r²SCAN+rVV10": {"highest_filled": -5.24, "lowest_empty": -3.2}, "HSE06-D3(BJ)": {"highest_filled": -5.67, "lowest_empty": -2.84}}, "dipole_e_Å": 0.36, "positions_Å": "Ga5 4.76 2.65 13.40; N7 4.43 4.47 13.77; Ga9 0.72 5.32 13.53; Mg10 6.37 5.23 13.71; N12 6.44 7.19 13.73; N24 7.33 4.54 12.06; Ga25 3.65 5.21 12.06; Ga97 2.92 4.64 14.91"}]}, "run_times": ["relaxations with the learned potential PET-MAD and D3(BJ), 2 runs (97 atoms): 125 to 178 s each on 8 vCPUs (AMD EPYC).", "r²SCAN+rVV10 relaxation in our DFT code, with the learned potential PET-MAD choosing the steps, 9 runs (97 atoms): 62 to 244 s each on 16 vCPUs (AMD EPYC).", "r²SCAN+rVV10 single point in our DFT code, with a search for lower electronic states, 9 runs (97 atoms): 116 to 370 s each on 16 vCPUs (AMD EPYC).", "rev-vdW-DF2 single point in our DFT code, with a search for lower electronic states, 2 runs (97 atoms): 88 to 102 s each on 16 vCPUs (AMD EPYC, Intel Xeon).", "RPBE single point in our DFT code, with a search for lower electronic states, 2 runs (97 atoms): 81 to 124 s each on 16 vCPUs (AMD EPYC, Intel Xeon).", "HSE06-D3(BJ) single point in our DFT code, with a search for lower electronic states, 2 runs (97 atoms): 20 to 23 s each on one H200.", "ωB97M-V single point in our DFT code, with a search for lower electronic states, 2 runs (97 atoms): 43 to 47 s each on one H200."]}